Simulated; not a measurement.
{"film": "amorphous In–Ga–Zn oxide (In:Ga:Zn = 1:1:2)", "defect": "one H in an oxygen vacancy", "series": "Single H atoms in oxygen vacancies in amorphous In–Ga–Zn oxide (In:Ga:Zn = 1:1:2), from site to site", "method": "Plane-wave PAW DFT in our DFT code, at the one k-point (¼, ¼, ¼) and at the film's own fixed lattice. r²SCAN found the structures, with the middle of a smooth cutoff at 330 eV in the searches and then at 540 eV. HSE06, DD-PBE0 and HISS are single points at those structures, at 510 eV. DD-PBE0 has 1/ε∞ = 0.28 of exact exchange, by the film's calculated ε∞, and HISS is a double range-separated hybrid. An even number of electrons was relaxed without spin, and then tested for a lower magnetic state in r²SCAN, but in the hybrids only at saddles with a narrow gap. \"HSE06, relaxed\" is no single point, but has each structure converged again in HSE06. At each charge DFT relaxed starting structures about the site, and for a full shell that stayed there a learned potential proposed more. The lowest form at the site was taken, which needn't be the lowest in the cell. Where hops were searched, it then settled, step by step, into any lower minimum that it reaches with its electrons kept, either over less than 0.2 eV or, if that minimum is no hop away, by a way no higher than its lowest hop. Values are for the settled form unless they say otherwise. Only forms with the H on metal were searched, and a hydroxyl beside trapped electrons may lie lower. Further electrons count as the defect's if a metal within 4.2 Å of the H has a good share of them, so their trap may be a new bond beside it. Some starts at −1 moved metals or an O by 1 to 3 Å to make room for one, and how fast such a form arises is unknown. The learned potential followed up only the first round of those starts, and only where that gave a new or lower form. A hop moves an O or H by over 1.5 Å to another site, or changes what an H is bonded to. It keeps any trapped electrons at every minimum and saddle on its way, and in r²SCAN has a barrier back of at least 0.15 eV. Its barrier is r²SCAN's highest saddle over the start, with no zero-point energy or correction for images. Where it has several, those within 0.1 eV of that one were tested too, and some lower ones, as where its prefactor is large. Its rate adds the waiting time over any of them that lengthens the wait by a quarter or more in some method. An untested one may still be the slowest. A rate is along that one way, and counts no time in any minimum but the start. A hop's end may fall further. A single hop may be undone, so these aren't the activation energies of diffusion. Climbing-image nudged elastic bands (NEBs) ran towards the likeliest neighbouring minima. A saddle was sought at each hump, and any that converged was relaxed down both sides, until saddles, or NEBs with no hump, joined the two ends, or a few rounds had run. The lowest hops found are given, with each sort of end in turn. Rates are from harmonic transition-state theory with quantum modes and no thermal expansion, times Skodje and Truhlar's tunnelling factor for a parabolic barrier. A prefactor is one saddle's rate divided by exp(−barrier/kT), so it includes the zero-point energy, which the barrier leaves out. Every method's rate has r²SCAN's prefactor, in which any other mode within 15 cm⁻¹ of zero counts as 15. The modes are the whole cell's, at the lower cutoff. Structures and charges are r²SCAN's. In, Ga and Zn count as bonded to O within 2.65, 2.35 and 2.5 Å, and to H within 2.45, 2.2 and 2.25. A bond to O is broken or made if it passes that by 0.15 Å on both sides. Coordinates are in Å from the O, the vacant site, the H or the middle of two H.", "film's_making": "The film is modelled by 8 cubic, periodic and stoichiometric cells of 162 atoms, with no surface and no hydrogen of their own. A learned potential cooled each from a melt, at 30 K/ps from 1,900 to 700 K, at no pressure. Most compositions were cooled more slowly, but those like this one then tend to crystallise. r²SCAN relaxed the cells to zero pressure, though a cube keeps a shear stress of about 1 GPa, and aged them: it put a vacancy (neutral, and +2) or a proton at each O, or a hydride beside each metal atom, relaxed, undid that and relaxed again, and kept any form that was over 0.04 eV lower with no O–O or metal–metal bond. A wider search can still find lower ones. A sputtered or ALD film isn't made so, and its structure may differ.", "known_errors": "At 34 sites r²SCAN's search was repeated with twice the effort and another seed. Of their 50 lowest barriers, 37 stayed within 0.05 eV. The rest moved by a median of 24%, and three several-fold, mostly as the defect began in another form. At the full cutoff and with opposite finite differences, 12 hops' r²SCAN prefactors moved by 0.08 of a decade (root mean square; 20%), but the harmonic approximation itself wasn't tested. Converged again in cells eight times as large, in r²SCAN at the lower cutoff, 61 barriers moved by 0.10 eV (root mean square; 12% of their mean), and most where the defect rearranges the film widely. Nine more had saddles whose filled level lay over r²SCAN's conduction edge or within 0.3 eV of it, and at least four of those ionised. Even with their electrons kept at the defect, the nine fell by 25% on average (17% in HSE06 at those structures), and two by over 75%. At the same structures, 31 r²SCAN barriers differed in VASP by 0.05 eV (root mean square; 6%). Against the RPA at the same structures, 36 barriers of defects with H were on average 12% lower in r²SCAN, and 7 to 8% in HSE06 and DD-PBE0, while HISS's scattered by 12%. For 24 of bare vacancies, the root mean square difference was 5% in HSE06 and DD-PBE0, 10% in r²SCAN and 14% in HISS.", "lab_check": "We found no measured barrier or rate that is known to be this defect's, so these values are unchecked. Models of films' anneals and transistors' drift that were built on like calculations have missed their tests against measurements.", "cell": {"atoms": "In18 Ga18 Zn36 O90", "side_Å": 12.73, "film's_density_g/cm³": 5.67}, "site": "cell 8, site 79 (Ga2Zn), an O that was chosen at random, apart from its cell's others", "charges": [{"charge": "+1", "start": {"vacant_O_site_in_the_perfect_film": {"its_metals_(and_how_many_O_each_has)": "Ga at 1.86 Å (4 O), Ga at 1.88 Å (4 O), Zn at 1.99 Å (4 O)", "Bader_charge_e": -1.32, "electron's_potential_energy_over_the_mean_at_O_eV": -0.26}, "hydrogen_is": "H on metal", "hydrogen": [{"nearest_O_Å": 2.823, "its_metals": "Ga at 1.63 Å (3 O), Zn at 1.92 Å (3 O)", "Bader_charge_e": -0.45}]}, "search": "60 relaxations at neighbouring places, 60 NEBs and 75 saddles", "hops": [{"hop": "H moves among the metals", "saddles_on_the_way": 4, "H_moves_Å": [2.91], "film's_change": {"furthest_move": "Ga by 1.18 Å", "move_over_0.5_Å": "1 Ga and 1 O", "bonds_made": "1 Ga–O"}, "saddle": {"its_unstable_mode_moves_most": "H", "hydrogen": [{"nearest_O_Å": 2.483, "its_metals": "Ga at 1.62 Å (3 O), In at 2.44 Å (4 O)", "Bader_charge_e": -0.44}], "atoms_within_3.5_Å_of_the_moving_H_xyz": "H 0.00 0.00 0.00; Ga 0.28 -1.23 -1.02; In -2.43 0.17 -0.16; O -1.59 -1.61 -1.02; O 1.69 -0.38 -2.03; O 1.37 2.30 -0.48; O -1.87 2.18 0.03; O -1.60 0.77 2.29; O 1.09 -2.71 -0.31; Zn -0.18 -0.43 2.97; Zn 1.60 1.55 -2.29; O -1.07 -2.01 2.58", "imaginary_wavenumber_cm⁻¹": 76}, "end": {"hydrogen_is": "H on metal", "hydrogen": [{"nearest_O_Å": 2.387, "its_metals": "Ga at 1.66 Å (4 O), In at 2.19 Å (4 O)", "Bader_charge_e": -0.46}]}, "end_over_the_start_eV": {"r²SCAN": 1.23, "HSE06": 1.31, "DD-PBE0": 1.32, "HISS": 1.41, "HSE06, relaxed": 1.31}, "barrier_eV": {"r²SCAN": 1.48, "HSE06": 1.54, "DD-PBE0": 1.55, "HISS": 1.63, "HSE06, relaxed": 1.55}, "barrier's_range_across_methods": {"eV": 0.15, "percent_of_their_mean": 10}, "zero-point_change_eV": 0.0, "rates": {"100 °C": {"prefactor_THz": 2.9, "log10_of_the_rate_per_second": {"r²SCAN": -7.6, "HSE06": -8.3, "DD-PBE0": -8.5, "HISS": -9.6, "HSE06, relaxed": -8.4}, "range_in_decades": 2.0, "H's_rate_over_D's": 1.0}, "250 °C": {"prefactor_THz": 3.2, "log10_of_the_rate_per_second": {"r²SCAN": -1.8, "HSE06": -2.3, "DD-PBE0": -2.4, "HISS": -3.2, "HSE06, relaxed": -2.4}, "range_in_decades": 1.4, "H's_rate_over_D's": 1.0}, "400 °C": {"prefactor_THz": 3.3, "log10_of_the_rate_per_second": {"r²SCAN": 1.4, "HSE06": 1.0, "DD-PBE0": 0.9, "HISS": 0.3, "HSE06, relaxed": 0.9}, "range_in_decades": 1.1, "H's_rate_over_D's": 1.0}}}, {"hop": "from H on metal to a hydroxyl", "saddles_on_the_way": 2, "H_moves_Å": [2.51], "film's_change": {"furthest_move": "Zn by 0.98 Å", "move_over_0.5_Å": "3 Zn and 1 O", "bonds_broken": "1 In–O and 4 Zn–O", "bonds_made": "3 Zn–O"}, "saddle": {"its_unstable_mode_moves_most": "H", "hydrogen": [{"nearest_O_Å": 1.35, "next_O_Å": 2.56, "between_those_O_Å": 3.09, "nearest_O's_metals": "Ga at 1.92 Å (4 O), Ga at 2.05 Å (5 O), Zn at 2.08 Å (3 O)", "its_metals": "Zn at 1.77 Å (3 O), Ga at 1.94 Å (3 O)", "Bader_charge_e": 0.03}], "atoms_within_3.5_Å_of_the_moving_H_xyz": "H 0.00 0.00 0.00; O -0.38 0.11 1.29; Zn -1.72 -0.36 -0.23; Ga 0.52 1.03 -1.56; Ga 0.40 1.87 1.30; O 1.25 2.21 -0.26; O -0.19 -3.09 0.25; Ga 0.45 -0.24 3.14; O 2.11 0.43 -2.37; O 1.60 1.17 2.55; O 2.30 -2.39 0.19; O -2.69 -1.98 -0.20; O -3.27 0.82 -0.22; Zn 3.03 -1.07 -1.21", "imaginary_wavenumber_cm⁻¹": 1360}, "end": {"hydrogen_is": "a hydroxyl", "hydrogen": [{"nearest_O_Å": 0.972, "next_O_Å": 2.38, "between_those_O_Å": 3.35, "nearest_O's_metals": "Ga at 1.97 Å (4 O), Ga at 2.06 Å (5 O)", "Bader_charge_e": 0.58}], "trapped_electrons": {"in_a_bond_whose_level_is_mixed_with_r²SCAN's_highest_valence_state,_or_lies_under_it": "Ga with 3 O (and gains 0.68 e), Zn with 2 O (and gains 0.56 e)", "closest_of_those_metals": "Ga–Zn at 2.54 Å, against 3.34 in the perfect film"}}, "end_over_the_start_eV": {"r²SCAN": 0.74, "HSE06": 0.78, "DD-PBE0": 0.82, "HISS": 1.0, "HSE06, relaxed": 0.78}, "barrier_eV": {"r²SCAN": 1.96, "HSE06": 2.03, "DD-PBE0": 2.08, "HISS": 2.28, "HSE06, relaxed": 2.02}, "barrier's_range_across_methods": {"eV": 0.32, "percent_of_their_mean": 15}, "zero-point_change_eV": -0.08, "rates": {"100 °C": {"prefactor_THz": 1600.0, "log10_of_the_rate_per_second": {"r²SCAN": -11.2, "HSE06": -12.1, "DD-PBE0": -12.8, "HISS": -15.6, "HSE06, relaxed": -12.1}, "range_in_decades": 4.3, "H's_rate_over_D's": 4.3}, "250 °C": {"prefactor_THz": 460.0, "log10_of_the_rate_per_second": {"r²SCAN": -4.2, "HSE06": -4.9, "DD-PBE0": -5.3, "HISS": -7.3, "HSE06, relaxed": -4.8}, "range_in_decades": 3.1, "H's_rate_over_D's": 2.2}, "400 °C": {"prefactor_THz": 300.0, "log10_of_the_rate_per_second": {"r²SCAN": -0.2, "HSE06": -0.7, "DD-PBE0": -1.1, "HISS": -2.6, "HSE06, relaxed": -0.7}, "range_in_decades": 2.4, "H's_rate_over_D's": 1.8}}}, {"hop": "from H on metal to a hydroxyl", "saddles_on_the_way": 2, "H_moves_Å": [2.07], "film's_change": {"furthest_move": "Zn by 1.46 Å", "move_over_0.5_Å": "3 Zn and 3 O", "bonds_broken": "3 In–O and 6 Zn–O", "bonds_made": "1 In–O and 4 Zn–O"}, "saddle": {"its_unstable_mode_moves_most": "H", "hydrogen": [{"nearest_O_Å": 1.537, "its_metals": "Ga at 1.84 Å (3 O), Zn at 1.95 Å (3 O)", "Bader_charge_e": -0.12}], "atoms_within_3.5_Å_of_the_moving_H_xyz": "H 0.00 0.00 0.00; O 1.21 -0.71 0.62; Ga 0.25 1.46 -1.09; Zn -1.84 0.16 0.61; O 1.02 2.52 0.25; O 1.80 0.88 -1.97; O -1.10 0.86 2.45; Zn 2.71 -0.54 -0.68; Ga 0.82 -2.12 1.72; Ga 0.15 2.20 1.81; O -0.46 -2.83 0.61; Zn 0.31 -2.75 -1.12; O -2.92 -1.45 0.48; Zn 1.25 -0.67 -3.09; O 1.93 -2.09 -1.92", "imaginary_wavenumber_cm⁻¹": 1173}, "end": {"hydrogen_is": "a hydroxyl", "hydrogen": [{"nearest_O_Å": 0.974, "next_O_Å": 2.46, "between_those_O_Å": 2.68, "nearest_O's_metals": "Ga at 1.87 Å (4 O), Zn at 2.10 Å (5 O)", "Bader_charge_e": 0.53}], "trapped_electrons": {"of_the_highest_filled_level": "Zn with 2 O has 19% (and gains 0.52 e), Ga with 3 O has 18% (and gains 0.70 e)", "closest_of_those_metals": "Zn–Ga at 2.61 Å, against 3.34 in the perfect film"}}, "end_over_the_start_eV": {"r²SCAN": 0.83, "HSE06": 0.82, "DD-PBE0": 0.86, "HISS": 1.0, "HSE06, relaxed": 0.81}, "barrier_eV": {"r²SCAN": 2.08, "HSE06": 2.17, "DD-PBE0": 2.22, "HISS": 2.4, "HSE06, relaxed": 2.16}, "barrier's_range_across_methods": {"eV": 0.32, "percent_of_their_mean": 15}, "zero-point_change_eV": -0.08, "rates": {"100 °C": {"prefactor_THz": 900.0, "log10_of_the_rate_per_second": {"r²SCAN": -13.1, "HSE06": -14.4, "DD-PBE0": -15.1, "HISS": -17.4, "HSE06, relaxed": -14.2}, "range_in_decades": 4.3, "H's_rate_over_D's": 3.2}, "250 °C": {"prefactor_THz": 350.0, "log10_of_the_rate_per_second": {"r²SCAN": -5.5, "HSE06": -6.4, "DD-PBE0": -6.9, "HISS": -8.5, "HSE06, relaxed": -6.2}, "range_in_decades": 3.1, "H's_rate_over_D's": 2.1}, "400 °C": {"prefactor_THz": 240.0, "log10_of_the_rate_per_second": {"r²SCAN": -1.2, "HSE06": -1.9, "DD-PBE0": -2.3, "HISS": -3.5, "HSE06, relaxed": -1.8}, "range_in_decades": 2.4, "H's_rate_over_D's": 1.8}}}]}], "note_on_the_runs": "A run of rough relaxations has up to four, with the time of all and the steps of the longest.", "run_times": ["rough r²SCAN relaxations of a search, in our DFT code, 22 runs (162 atoms): 213 to 869 s each on 8 vCPUs (AMD EPYC, Intel Xeon).", "rough r²SCAN bands, with their saddles and descents, in our DFT code, 60 runs (162 atoms): 84 to 1,417 s each on 8 vCPUs (AMD EPYC, Intel Xeon).", "r²SCAN saddle search and single point, in our DFT code, 3 runs (162 atoms): 247 to 329 s each on 8 vCPUs (AMD EPYC).", "single points in HSE06, DD-PBE0, HISS, with the search for lower states, in our DFT code, 6 runs (162 atoms): 37 to 51 s each on one H200.", "HSE06 saddle search and single point, in our DFT code, 3 runs (162 atoms): 26 to 32 s each on one H200.", "r²SCAN relaxation and single point, in our DFT code, 3 runs (162 atoms): 178 to 255 s each on 8 vCPUs (AMD EPYC).", "HSE06 relaxation and single point, in our DFT code, 3 runs (162 atoms): 23 to 29 s each on one H200.", "the whole cell's rough r²SCAN force constants, by finite differences, in our DFT code, 4 runs (162 atoms): 146 to 182 s each on one H200."]}